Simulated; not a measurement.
{"formula": "NiZr6Br15", "space_group": "Im-3m", "property": "magnetic ground state among collinear orders", "method": {"name": "r²SCAN+rVV10", "program": "dft", "known_error": "On oxides and halides that come out as metals without a U in our tests, it told rightly whether a magnet has a net moment or is an antiferromagnet in 25 of 44, and gave moments to 32 of 38 that have no magnetic order. Its competing phases and elements may have used any of our builds. Put on one zero, their energies agreed within 0.13 meV per atom in nine of ten, but about one magnetic run in fifty ended in another state."}, "notes": ["The moments are spins alone, and a site's is that within a sphere whose radius is about 0.4 of its atom's shortest bond.", "The polarisation is averaged over about 0.1 eV.", "In our tests, without rVV10, r²SCAN made most magnetic metals' net moments too large, a few by over half. A weak moment can be several times too large, and even a large one may not be real.", "Without a U, r²SCAN+rVV10 can turn an insulating oxide or halide with moments into a metal."], "caution": "Some of these results are doubtful; see the notes after them.", "values": {"magnetic_order": "ferromagnetic", "kind_of_order_is_decided_in_this_method": true, "net_moment_μB_per_formula_unit": 1.0, "magnetisation_T": 0.019, "site_moments_μB": {"Ni": 0.34, "Zr": 0.06}, "spin_polarisation_at_fermi_level_percent": 94, "whole_band_gap_of_the_insulating_spin_eV": 1.05, "list_of_orders": [{"order": "spins opposed in half of the Ni–Ni pairs at 9.24 Å", "energy_meV_per_magnetic_atom": -2.3}, {"order": "parallel spins", "energy_meV_per_magnetic_atom": 0}, {"order": "spins opposed in all of the Ni–Ni pairs at 9.24 Å", "energy_meV_per_magnetic_atom": 6.8}, {"order": "no moments", "energy_meV_per_magnetic_atom": 10.5}]}, "structure": {"cell": {"a": 10.672}, "sites": [["Ni", "2a", 0, 0, 0], ["Zr", "12e", 0.2351, 0, 0], ["Br", "6b", 0, 0.5, 0.5], ["Br", "24h", 0, 0.2507, 0.2507]], "relaxed_in": "r²SCAN+rVV10", "starting_structure": "a guess, made by putting other elements into another crystal's structure, and relaxing or resizing it with learned potentials"}, "ground_state": {"method": "r²SCAN+rVV10", "program": "dft", "energy_above_hull_meV_per_atom": 0}, "notes_on_the_results": {"notes": ["By their coarse meshes of k-points, the list's energies can be several meV off.", "This is the lowest state found from 21 collinear starts. The list's distances and energies, per Ni, are from rougher runs with fewer k-points, on the structure relaxed from parallel spins. With the full k-points, and relaxed only where that promised a gain, the best other state lies 12.7 meV per Ni higher.", "The ground state's Fermi level lies about 0.2 eV above a gap of about 0.8 eV, with 1 electron between them for every 22 atoms. It is a half-metal, with its gap in the minority spin. The polarisation's average reaches an edge of that gap, so the polarisation isn't a half-metal's 100% in the other spin, and the crystal may only be near one."]}}